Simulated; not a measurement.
{"property": "local vibrational modes of a defect", "host": "4H-SiC", "formula": "SiC", "defect": "an interstitial B", "symbol": "B_i", "charge": "+3", "space_group_of_the_host": "P6_3mc", "series": ["Local modes of an interstitial atom in 4H-SiC", "Local modes of B_i in 4H-SiC, by charge", "Local modes of B_i(+3) across hosts"], "method": "Every value is calculated by DFT, and not measured, in the plane-wave PAW program VASP 6.6.1, and is in the meta-GGA r²SCAN unless it's under another method's name. The cell has 96 sites, on the lattice of r²SCAN in our DFT code, with one mean-value k-point, a cutoff of 500 eV and the PAW files B_GW, C_GW_new and Si. Its charge has a uniform background, and its forces no correction for that. Each run began with a rough one in PBEsol, from neutral atoms, whose mismatch in charge can set off a BRMIX warning there. The form and spin that it starts from were the lowest at this charge in HSE06, in a search of many sites, shapes and spins in our DFT code, in which this charge is stable for some Fermi levels. That leaves out states whose carrier spreads into the host's bands. Such a search misses a lower form in about 4% of cases. r²SCAN relaxed that start, and moved the light atom (B#1) by ±0.02 Å along three axes. The other force constants began as the perfect supercell's in r²SCAN, with guessed springs for new bonds. Those that a local mode needs were then calculated, by further moves along it, until at least 95% of it lay along calculated moves. That analysis is by our own code. To compare methods, the screened hybrid HSE06 and the GGAs PBEsol and RPBE were each set to relax the defect in that cell, and to move it there along the highest of those modes, up to three (only the highest of a degenerate set), allowing for a small change in their shape. All keep that one lattice. Each method's own would change its values. There is no dispersion term, spin–orbit coupling, temperature or zero-point expansion of the lattice.", "lab_check": "For modes of heavier atoms, r²SCAN passed a check against 45 measured lines in semiconductors, with none in an oxide. It found no mode for one. Its harmonic values of the rest were 2.0% off on average and 9% at worst, and its changes between defects in one host were 8% off, with the right sign in 269 of the 270 that were over 3%. HSE06 was about 2% off, and PBEsol and RPBE 3 to 4% too low. Over both H and heavier atoms, 45 isotope shifts were 4.6% off. Most of the measured lines were read in abstracts, reviews and tables, and no mode in a gap of the host's bands was among them.", "known_error": "In 95 defects in oxides, nitrides and other crystals with wide gaps, a cell of about twice this size changed local modes by 0.5% on average and 2.6% at most, but for one that relaxed otherwise. A 2×2×2 k-mesh changed those of about 120 defects by 0.2% on average and 3% at most. Harder PAW files at 950 eV changed 115 defects' modes by 0.5% on average and 7% at most. Moving every atom changed three defects' by at most 0.2%. A mode near a band's edge can count as local in one cell and not in another, and one can be missed if it's weakly localised, above all in a gap, or if it lies mostly on a displaced neighbour. Under 1,000 cm⁻¹ HSE06's values, which come from its forces, are now and then rough. ", "definitions": "A local mode here lies outside the perfect crystal's phonon bands (over 1% above their top, or in a gap and 2.5% clear of them), and has at least 30% of its kinetic energy on the light atoms and their neighbours. The defect's other atoms may have modes of their own, which are given apart, and only where they were calculated and lie over 2% above the bands. The point group is that of the atoms within about 3 Å of the defect, to 0.05 Å. Modes that it makes degenerate are given as one, at their mean, since the cell's shape and its k-points can split them, and can lower the point group too. Wavenumbers are harmonic unless they're called anharmonic, and are for each element's commonest isotope. Whether a mode shows in infrared absorption or Raman scattering isn't calculated. A light atom's force constants and own wavenumbers are with every other atom held, along its three principal axes, and aren't lines of a spectrum. Its quartiles are those of the wavenumbers among which its kinetic energy along that axis is shared once all atoms move. Inside the host's bands these are rough, since they rest mostly on the perfect crystal's force constants, and are no sharp lines. A small v is a vacancy.", "structure_in_r²SCAN": {"shape": "One B lies between the sites, with 4 C at 1.74 to 1.75 Å and 6 Si at 2.30 to 2.31 Å.", "point_group": "C3v", "atoms_Å": {"B#1": "0.000 0.000 0.000", "C#2": "-0.001 -1.645 0.580", "C#3": "1.423 0.825 0.580", "C#4": "-0.001 -0.001 -1.745", "C#5": "-1.428 0.825 0.581", "Si#6": "1.627 -0.937 1.334", "Si#7": "-1.632 -0.935 1.334", "Si#8": "0.000 -1.876 -1.344", "Si#9": "1.625 0.939 -1.344", "Si#10": "-0.004 1.883 1.336", "Si#11": "-1.627 0.940 -1.344"}, "largest_force_left_eV/Å": 0.007}, "electrons_in_r²SCAN": {"net_spin_μB": 0, "least_gap_within_one_spin_at_the_k_point_eV": 2.79, "energies_of_other_net_spins_above_it_unrelaxed_eV": {"2 μB": 2.8}}, "top_of_the_host's_phonon_bands_in_r²SCAN": "956 cm⁻¹, from the force constants of a perfect cell of 160 sites. Those lack the long-range field of the longest longitudinal optical waves, which may lie higher, or in a gap. Without that field a gap among the optical bands can also close, and a mode in it then isn't listed.", "local_modes": [{"r²SCAN_wavenumber_cm⁻¹": 658, "degeneracy": 1, "lies": "in the gap between the host's phonon bands, from 627 to 740 cm⁻¹", "shares_of_its_kinetic_energy": {"B#1": 0.19, "C#4": 0.07, "Si#8": 0.07, "Si#11": 0.06, "Si#9": 0.06}, "moves_for_a_longest_of_1": {"B#1": "0.06 0.08 0.99", "C#2": "-0.01 0.13 -0.01", "C#3": "-0.14 -0.05 -0.19", "C#4": "0.02 -0.03 -0.58", "C#5": "0.09 -0.03 -0.17", "Si#6": "-0.13 0.08 -0.04", "Si#7": "0.12 0.06 -0.02", "Si#8": "0.00 -0.36 0.04", "Si#9": "0.24 0.19 0.14", "Si#10": "0.02 -0.17 -0.09", "Si#11": "-0.25 0.21 0.12"}, "changes_of_bonds_with_those_moves": {"B#1–C#2": -0.38, "B#1–C#3": -0.62, "B#1–C#4": 1.58, "B#1–C#5": -0.47, "B#1–Si#6": -0.73, "B#1–Si#7": -0.63, "B#1–Si#8": 0.92, "B#1–Si#9": 0.67, "B#1–Si#10": -0.83, "B#1–Si#11": 0.77}, "isotopes_in_r²SCAN": [{"change": "¹⁰B in place of ¹¹B at B#1", "wavenumber_cm⁻¹": 665, "shift_cm⁻¹": 6.9}], "by_method_cm⁻¹": {"r²SCAN": 658, "HSE06": 666, "PBEsol": 652, "RPBE": 655}, "methods'_range_as_%_of_their_mean": 2.1}, {"r²SCAN_wavenumber_cm⁻¹": 646, "degeneracy": 2, "split_in_this_cell_into_cm⁻¹": [649, 643], "lies": "in the gap between the host's phonon bands, from 627 to 740 cm⁻¹", "shares_of_its_kinetic_energy": {"B#1": 0.24, "Si#10": 0.05, "Si#7": 0.05, "Si#6": 0.05, "C#3": 0.05, "C#5": 0.05, "C#2": 0.04, "Si#11": 0.03, "Si#9": 0.03, "Si#8": 0.03}, "isotopes_in_r²SCAN": [{"change": "¹⁰B in place of ¹¹B at B#1", "wavenumber_cm⁻¹": 654, "shift_cm⁻¹": 8.1}], "by_method_cm⁻¹": {"r²SCAN": 649, "HSE06": 658, "PBEsol": 646, "RPBE": 649}, "methods'_range_as_%_of_their_mean": 1.9}], "light_atoms_in_r²SCAN": [{"atom": "B#1", "neighbours_Å": {"C#2": 1.744, "C#3": 1.744, "C#4": 1.745, "C#5": 1.749, "Si#6": 2.304, "Si#7": 2.306, "Si#8": 2.308, "Si#9": 2.308, "Si#10": 2.309, "Si#11": 2.31}, "principal_axes": [{"axis": "0.28 0.33 0.90", "force_constant_eV/Å²": 11.1, "own_wavenumber_cm⁻¹": 525, "quartiles_cm⁻¹": [360, 530, 640]}, {"axis": "0.51 0.74 -0.43", "force_constant_eV/Å²": 11.0, "own_wavenumber_cm⁻¹": 521, "quartiles_cm⁻¹": [350, 530, 650]}, {"axis": "0.81 -0.59 -0.04", "force_constant_eV/Å²": 10.8, "own_wavenumber_cm⁻¹": 517, "quartiles_cm⁻¹": [350, 510, 640]}]}], "bonds_by_method_Å": {"mean from B#1 to C#2, C#3, C#4 and C#5": {"r²SCAN": 1.746, "HSE06": 1.741, "PBEsol": 1.743, "RPBE": 1.747}}, "host_crystal": {"primitive_cell_Å": ["3.0779 0.0000 0.0000", "-1.5390 2.6655 0.0000", "0.0000 0.0000 10.0772"], "supercell_matrices": {"96 sites": [[4, 2, 0], [-2, 2, 0], [1, 2, 1]]}}, "run_times": ["r²SCAN relaxation, force constants and local modes, in VASP, in the small cell (97 atoms): 2,630 s on 16 vCPUs (Intel Xeon).", "HSE06 relaxation and displacements, in VASP, in the small cell (97 atoms): 978 s on 32 vCPUs (AMD EPYC).", "PBEsol relaxation and displacements, in VASP, in the small cell (97 atoms): 213 s on 16 vCPUs (AMD EPYC).", "RPBE relaxation and displacements, in VASP, in the small cell (97 atoms): 313 s on 16 vCPUs (AMD EPYC).", "r²SCAN single point at another spin, in VASP, in the small cell (97 atoms): 117 s on 16 vCPUs (AMD EPYC)."]}